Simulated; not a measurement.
{"series": "Covers on the 0.64 nm (001) film of TiSi2 (C54)", "what_changes": "the element on its upper face, at 5.1 atoms per nm²", "about": "These values are gathered from the members' own records, and the series may have further members that aren't given here. A pair of members is compared in the methods that have both. The methods disagree on it if two put it in opposite orders, each by more than any stated margin, and it's otherwise too close to tell if one is within that margin. Signs are counted likewise. A percentage is null where the mean size is within the margin. Agreement between methods doesn't show that they're right.", "quantities": [{"quantity": "the change in the ballistic conductance along [1-10], in % of the bare film's", "methods_and_checks": ["Plane-wave DFT in VASP, for perfect, free-standing cuts through the crystal, relaxed in r²SCAN, and scaled to each other method's lattice. The cover has one atom in each repeat of the bare film, or 5.1 per nm². It's perfectly ordered, so it changes the bands but scatters nothing. Its atoms lie 4.8 Å apart, in rows that are 4.1 Å apart and run at 0° to [1-10] and 60° to [100]. Sizes are nominal. The ballistic conductance counts the open channels at 300 K, and isn't a resistivity. It hasn't been checked against measurements."], "members": [{"member": "Cl", "r²SCAN": 24.0, "PBEsol": 20.0, "RPBE": 19.0}, {"member": "F", "note": "It has moments in r²SCAN, unlike the bulk in these runs. r²SCAN tends to overestimate a metal's moments, so they may be too large or spurious. The methods differ by over half on the largest moment, which is part of their spread.", "r²SCAN": -27.0, "PBEsol": -13.0, "RPBE": -17.0}, {"member": "H", "r²SCAN": -30.0, "PBEsol": -29.0, "RPBE": -32.0}, {"member": "N", "r²SCAN": -44.0, "PBEsol": -42.0, "RPBE": -46.0}, {"member": "O", "r²SCAN": -38.0, "PBEsol": -39.0, "RPBE": -39.0}], "agreement": {"margin": 3.0, "all methods": {"on_each_member's_sign": {"agree": 5, "disagree": 0}, "on_each_pair's_order": {"agree": 8, "disagree": 0, "too_close_to_tell": 2}}, "PBEsol against r²SCAN": {"on_each_member's_sign": {"agree": 5, "disagree": 0}, "on_each_pair's_order": {"agree": 8, "disagree": 0, "too_close_to_tell": 2}, "mean_difference": 2.4, "mean_absolute_difference_as_percent_of_the_mean_size": 13.5, "mean_absolute_difference_in_changes_between_members_as_percent_of_their_mean_size": 26.5}, "RPBE against r²SCAN": {"on_each_member's_sign": {"agree": 5, "disagree": 0}, "on_each_pair's_order": {"agree": 9, "disagree": 0, "too_close_to_tell": 1}, "mean_difference": 0.0, "mean_absolute_difference_as_percent_of_the_mean_size": 12.3, "mean_absolute_difference_in_changes_between_members_as_percent_of_their_mean_size": 21.1}}}, {"quantity": "the change in the ballistic conductance along [100], in % of the bare film's", "methods_and_checks": ["Plane-wave DFT in VASP, for perfect, free-standing cuts through the crystal, relaxed in r²SCAN, and scaled to each other method's lattice. The cover has one atom in each repeat of the bare film, or 5.1 per nm². It's perfectly ordered, so it changes the bands but scatters nothing. Its atoms lie 4.8 Å apart, in rows that are 4.1 Å apart and run at 0° to [1-10] and 60° to [100]. Sizes are nominal. The ballistic conductance counts the open channels at 300 K, and isn't a resistivity. It hasn't been checked against measurements."], "members": [{"member": "Cl", "r²SCAN": -15.0, "PBEsol": -15.0, "RPBE": -16.0}, {"member": "F", "note": "It has moments in r²SCAN, unlike the bulk in these runs. r²SCAN tends to overestimate a metal's moments, so they may be too large or spurious. The methods differ by over half on the largest moment, which is part of their spread.", "r²SCAN": -33.0, "PBEsol": -23.0, "RPBE": -29.0}, {"member": "H", "r²SCAN": -36.0, "PBEsol": -35.0, "RPBE": -37.0}, {"member": "N", "r²SCAN": -41.0, "PBEsol": -38.0, "RPBE": -42.0}, {"member": "O", "r²SCAN": -49.0, "PBEsol": -48.0, "RPBE": -46.0}], "agreement": {"margin": 3.0, "all methods": {"on_each_member's_sign": {"agree": 5, "disagree": 0}, "on_each_pair's_order": {"agree": 8, "disagree": 0, "too_close_to_tell": 2}}, "PBEsol against r²SCAN": {"on_each_member's_sign": {"agree": 5, "disagree": 0}, "on_each_pair's_order": {"agree": 8, "disagree": 0, "too_close_to_tell": 2}, "mean_difference": 3.0, "mean_absolute_difference_as_percent_of_the_mean_size": 8.6, "mean_absolute_difference_in_changes_between_members_as_percent_of_their_mean_size": 28.9}, "RPBE against r²SCAN": {"on_each_member's_sign": {"agree": 5, "disagree": 0}, "on_each_pair's_order": {"agree": 9, "disagree": 0, "too_close_to_tell": 1}, "mean_difference": 0.8, "mean_absolute_difference_as_percent_of_the_mean_size": 5.7, "mean_absolute_difference_in_changes_between_members_as_percent_of_their_mean_size": 18.4}}}]}